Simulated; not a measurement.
{"reaction": "TiCl4 + GeH2 → Ti(GeH2Cl)Cl3", "what": "Insertion in the gas: GeH2 inserts into the Ti–Cl bond.", "about": "One reaction of two uncharged molecules in the gas. The first is a precursor for atomic layer or chemical vapour deposition, a fragment of one or the product of its earlier exchanges, and the other a co-reactant, etchant, by-product or radical that it may meet. Such reactions run where doses overlap, and are only analogues of those on a surface. The reaction was listed by rule, so the same pair may react faster in another way, and its molecules may never have been made. Each is taken as a monomer, though some, such as BH3 and many of Al's, dimerise. Formulas show which atoms are joined, and no multiple bonds.", "method": {"program": "PySCF 2.15.1, in Gaussian basis sets with density fitting. Elements beyond Kr have scalar-relativistic core potentials, and lighter ones no relativity.", "search": "The learned potential OrbMol-v2 searched each molecule's shapes, conformers and spins. It sought the path from random guesses with the bonds half made, and by drawing the free molecules together, and followed each saddle down on both sides. Isomers of one complex are taken to interconvert freely.", "structures": "The lowest few forms of each molecule and the lowest path's saddles were relaxed in ωB97X-D3(BJ), in def2-TZVP with def2-SVP on C and H. So were that path's intermediates, and the reactants' complex and the deepest one where the potential binds them by over 34 kJ/mol, in one whole spin. That functional also gave the harmonic vibrations (by finite differences), the dipoles, the Mayer bond orders and the Hirshfeld charges, whose free atoms are spherical, spin-restricted Hartree–Fock ones.", "energies": "Single points on those structures in def2-TZVPD, with no counterpoise correction. ωB97M-V is the main method, and each molecule has the spin that is lowest in it. Open shells are unrestricted, and so is a singlet saddle, pair's complex or molecule with a partly filled d shell, where ωB97X-D3(BJ) finds that lower. Those states were tested for stability only in that functional, from which the others start. The d⁰ molecules of Cr, Ru and Os were tested too, unless a doubt says otherwise, but are taken as open shells only where all four functionals prefer that by 8 kJ/mol or more, since exact exchange favours it. Other singlet molecules are restricted and untested. r²SCAN has no exact exchange, and usually puts barriers too low. Spin–orbit coupling is left out, but for the levels of free O, OH and halogen atoms, which are from separate first-order PBE0 runs in our DFT code.", "CCSD(T)": "On restricted Hartree–Fock orbitals with a frozen core, in def2-TZVPP, plus MP2's change on going to def2-QZVPP. It isn't extrapolated to a complete basis. Transition metals' outer s and p shells, and the d shells of Ga to Br and In to I, are correlated in these valence bases with no counterpoise correction, which overbinds their saddles and complexes (by up to 26 kJ/mol, or 39%, in a few tests in MP2).", "thermal_terms": "Ideal gases at 1 bar, of rigid rotors with unscaled harmonic vibrations, each in one conformer. The entropy of modes under about 100 cm⁻¹ is damped by Grimme's formula. All the methods share these terms.", "rates": "Transition-state theory from the free reactants over each saddle, with Eckart's tunnelling. That is in series with their meeting, as hard spheres 5 Å across, and with the products' parting, by detailed balance with such a meeting (or for a single product, with its falling apart at kT/h). They're forward rates, in the limit of high pressure, with any complex in a steady state. An error of 10 kJ/mol changes one eightfold at 300 °C. The shared entropies' error can be tenfold too, and isn't in the spread."}, "known_errors": ["Against measurements on small molecules, ωB97M-V missed three of our five marks. Its reaction enthalpies are off by 7 kJ/mol on average (8%) in 27 cases with no transition metal, which passed, and by 20 (24%) in 14 with one, which missed. Its 16 rates of abstraction are off threefold on average, which passed. Its 12 other rates are off twentyfold, and their changes between like cases by 106%, which missed. The worst are its only two of transition metals: Ti(NMe2)4 with NH3 is ten million times too slow, for no known reason, and Fe(CO)4 with H2, which changes spin, 20,000 times too fast. Its 20 activation energies are off by 7 kJ/mol (42%), which missed. In that order CCSD(T), which lacks that Ti case, is off by 6%, 16%, elevenfold, eightfold and 21%. Four more cases have no calculated rate. Nearly all the rates are of silanes and germanes, and none is of Mo, W, Ru, Rh or Ir, nor of an exchange between centres, a silylation, an addition to an oxo or a transfer of O.", "In 47 random cases with a rate, most of them small, a separate search from other random starts gave one over ten times higher in 1 (2%), by 300,000 times, and over ten times lower in 2.", "DFT refines only the potential's lowest saddle for a stage, unless that fails. "], "molecules": {"TiCl4": {"spin": "singlet", "reacting_bonds": ["Ti–Cl 2.16 Å, order 1.20"], "dipole_D": 0.0, "symmetry_number": 12}, "GeH2": {"spin": "singlet", "dipole_D": 0.05, "symmetry_number": 2}, "Ti(GeH2Cl)Cl3": {"spin": "singlet", "reacting_bonds": ["Ti–Ge 2.50 Å, order 0.90", "Ge–Cl 2.25 Å, order 0.72"], "dipole_D": 3.23, "symmetry_number": 1}}, "the_parted_bond_in_the_product": "Ti–Cl 2.55 Å, order 0.50", "reaction_enthalpy_at_298_K_kJ_mol": {"ωB97M-V": -93.0, "PW6B95-D3(BJ)": -98.8, "PBE0-D3(BJ)": -106.8, "r²SCAN-D4": -103.2, "CCSD(T)": -95.0, "range": "13.8 kJ/mol, 14% of their mean size", "signs": "agree"}, "of_which_zero_point_kJ_mol": 12.9, "reaction_entropy_at_298_K_J_mol_K": -141.4, "ωB97M-V_reaction_free_energy_at_1_bar_kJ_mol": {"100 °C": -39.7, "200 °C": -25.0, "300 °C": -10.3, "400 °C": 4.3}, "paths": [{"whole_spin": "singlet", "tries": 64, "path": "The lowest found. A lower one may exist.", "stages": [{"no_barrier": "On the potential the free reactants can fall together into the product with no barrier. ωB97X-D3(BJ) single points at 18 places on that approach, from +1 to -134 kJ/mol over those molecules in their lowest spins, show none over 4 kJ/mol, though one between two of them wouldn't show, and that functional and basis tend to bind more than ωB97M-V does."}], "lowest_complexes_found": [{"what": "an intermediate with both the old and the new bonds, off the path that was found", "enthalpy_over_the_free_reactants_at_298_K_kJ_mol": {"ωB97M-V": -88.7, "PW6B95-D3(BJ)": -107.1, "PBE0-D3(BJ)": -104.4, "r²SCAN-D4": -102.7, "range": "18.4 kJ/mol, 18% of their mean size", "signs": "agree"}, "entropy_at_298_K_J_mol_K": -152.6, "parting": ["Ti–Cl 2.48 Å, order 0.57"], "forming": ["Ti–Ge 2.72 Å, order 0.54", "Ge–Cl 2.32 Å, order 0.66"], "other_bonds_between_the_two": ["Ti–H 1.97 Å, order 0.32", "Ti–H 1.97 Å, order 0.32"], "charge_on_the_first_reactants_atoms_e": -0.15}]}], "rates": {"no_saddle": "The methods enter only by the reaction's free energy, so their agreement says nothing of the rate's error.", "°C": [100, 200, 300, 400], "log10_rate_constant_cm3_per_molecule_and_s": {"hard spheres": [-9.5, -9.5, -9.4, -9.4]}, "ωB97M-V_log10_chance_per_collision": [0.0, 0.0, 0.0, 0.0], "ωB97M-V_limited_at_300_°C_by": "the reactants' meeting, so this is only a ceiling, and the need to line up can make the real rate far lower"}, "doubts": ["A single product has to lose its energy in collisions, so at a reactor's low pressure the rate can be far lower, or the product may fall apart in another way."], "notes_on_the_results": {"doubts": ["In the product the parted bond is only 0.39 Å longer than it was, so some of it remains, as a bridge or as in a σ complex."]}, "run_times": ["search over shapes, conformers and spins, with the learned potential OrbMol-v2, 3 runs (3 to 8 atoms): 9 to 19 s each on 4 vCPUs (AMD EPYC, Intel Xeon).", "ωB97X-D3(BJ) relaxations and vibrations, and single points in four functionals, in PySCF, 2 runs (5 to 8 atoms): 186 to 1,086 s each on 8 vCPUs (AMD EPYC).", "ωB97X-D3(BJ) relaxations and vibrations, and single points in four functionals, in PySCF (3 atoms): 19 s on 4 vCPUs (AMD EPYC).", "search for a reaction's path, with the learned potential OrbMol-v2 (8 atoms): 151 s on 16 vCPUs (AMD EPYC).", "ωB97X-D3(BJ) single points along a path, in PySCF (8 atoms): 270 s on 8 vCPUs (Intel Xeon).", "ωB97X-D3(BJ) relaxation of a complex, its vibrations, and single points in four functionals, in PySCF (8 atoms): 2,721 s on 8 vCPUs (AMD EPYC).", "CCSD(T) in a triple-zeta basis, and MP2 in that and a quadruple-zeta one, in PySCF (5 atoms): 423 s on 8 vCPUs (AMD EPYC).", "CCSD(T) in a triple-zeta basis, and MP2 in that and a quadruple-zeta one, in PySCF (3 atoms): 7 s on 4 vCPUs (AMD EPYC).", "CCSD(T) in a triple-zeta basis, and MP2 in that and a quadruple-zeta one, in PySCF (8 atoms): 2,244 s on 16 vCPUs (Intel Xeon)."]}